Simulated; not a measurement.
{"formula": "La2CuScS5", "space_group": "Pnma", "property": "orbital make-up of the electronic states", "method": {"name": "r²SCAN, with Löwdin's projections of the states", "program": "our DFT code", "known_error": "In our tests on 61 crystals, our DFT code and VASP agreed within 0.05 eV on a centre and 1 point on a share nine times in ten, but another choice of orbitals often changes a share by 10 to 60% of itself, and typically moves a centre by 0.1 eV, or by 0.3 for an early metal's d and 0.7 for a metal's p."}, "notes": ["Our DFT code projects the states on free atoms' orbitals, made orthogonal by Löwdin's method, and our own script averages over energy, so counts and shares are approximate.", "A shell's centre is the mean energy of the middle 80% of its filled states, over all its element's atoms, and its marks are the means around their 10% and 90% points. Its count includes its share of the bonds, so a formally empty shell has one too.", "The shares of the highest filled and the lowest empty state are means over any states that are degenerate with them. Those within 0.3 eV can differ, since a flatter band nearby can outweigh that state.", "The rest of the states lies in shells that aren't named, such as most elements' outer s, or in no orbital, as between the atoms. Most metals' empty p shells aren't projected on, so their neighbours' counts and shares take in part of that weight.", "The d shells of La and Sc are wide enough to take in part of the neighbours' states, so their weight in the filled states can be too high.", "The f shell of La is empty in the free atom, so its count is mixed in from other states, and its weight in the filled states depends much on the projection.", "r²SCAN puts the empty f levels of La too low, so their share of the lowest empty states can be too high.", "The remaining notes are on the crystal's structure and ground state.", "r²SCAN puts Cu's and Ag's filled d levels too high, so such a compound's gap is typically 0.6 to 1.1 eV too narrow, and can close."], "values": {"filled_shells": {"La 5d": {"electrons_per_atom": 1.8, "centre_eV": null, "lower_mark_eV": null, "upper_mark_eV": -1.5}, "La 4f": {"electrons_per_atom": 0.2, "centre_eV": -2.11, "lower_mark_eV": -3.7, "upper_mark_eV": -0.7}, "Cu 3d": {"electrons_per_atom": 9.7, "centre_eV": -1.87, "lower_mark_eV": -3.8, "upper_mark_eV": -0.6}, "Sc 3d": {"electrons_per_atom": 1.6, "centre_eV": null, "lower_mark_eV": null, "upper_mark_eV": -1.4}, "S 3p": {"electrons_per_atom": 4.8, "centre_eV": -2.91, "lower_mark_eV": -4.6, "upper_mark_eV": -1.2}}, "shares_within_0.3_eV_of_the_valence_band_top_percent": {"Cu 3d": 45, "S 3p": 44, "La 5d": 3, "Sc 3d": 3, "La 4f": 2, "the rest": 3}, "shares_within_0.3_eV_of_the_conduction_band_bottom_percent": {"La 5d": 48, "Sc 3d": 25, "S 3p": 11, "La 4f": 7, "Cu 3d": 3, "the rest": 6}, "shares_of_the_highest_filled_state_percent": {"S 3p": 47, "Cu 3d": 45, "La 5d": 3, "Sc 3d": 2, "La 4f": 2, "the rest": 1}, "shares_of_the_lowest_empty_state_percent": {"La 5d": 49, "Sc 3d": 24, "S 3p": 11, "Cu 3d": 5, "La 4f": 4, "the rest": 7}}, "structure": {"cell": {"a": 11.513, "b": 3.917, "c": 16.993}, "sites": [["La", "4c", 0.0177, 0.25, 0.1784], ["La", "4c", 0.3669, 0.25, 0.0938], ["Cu", "4c", 0.4149, 0.25, 0.4995], ["Sc", "4c", 0.3057, 0.25, 0.8629], ["S", "4c", 0.0111, 0.25, 0.6943], ["S", "4c", 0.1038, 0.25, 0.9275], ["S", "4c", 0.117, 0.25, 0.4602], ["S", "4c", 0.2565, 0.25, 0.2764], ["S", "4c", 0.3169, 0.25, 0.615]], "relaxed_in": "r²SCAN", "starting_structure": "a guess, made by putting other elements into another crystal's structure, and relaxing or resizing it with learned potentials"}, "ground_state": {"method": "r²SCAN", "program": "our DFT code", "energy_above_hull_meV_per_atom": 0, "magnetic_order": "none"}, "notes_on_the_results": {"notes": ["Part of La 5d lies far down, among the s bands, which pull its lower mark down to −12.4 eV, and can pull its centre too, which comes out at −4.12 eV, so neither is given as a value.", "Part of Sc 3d lies far down, among the s bands, which pull its lower mark down to −9.3 eV, and can pull its centre too, which comes out at −3.15 eV, so neither is given as a value.", "Energies are from the valence-band top, and states are counted down to −12 eV, or −17 for La 5d, Sc 3d and S 3p. A shell may have gaps between its marks, so its centre is a mean and needn't be a level. Weight in a distant band can pull a mark far out, and the centre too."]}, "run_times": {"this_property": ["Our DFT code, r²SCAN single point with density of states (36 atoms, 72 k-points, 280-point k-mesh for the density of states): 2.2 min on 16 vCPUs (AMD EPYC)."]}}